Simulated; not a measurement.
{"material": "P2₁/c SrNb₂O₆(101) on P6₃mc BeO(10-10)", "family": "junctions of semiconductors and insulators", "design": {"substrate": "BeO", "film": "SrNb2O6", "fit": 1}, "method": "One abrupt interface between two stoichiometric slabs in vacuum, at 0 K, with the film strained to the substrate. Indices are on the axes of each space group's standard setting. Each crystal was relaxed beforehand in r²SCAN+rVV10 in VASP. The learned potential PET-MAD ranked its faces and endings, and with D3 chose the arrangement, and but for magnetic metals and some other magnets set the film's thinning and inner displacements and each slab's far face, which DFT holds as they are. r²SCAN+rVV10 in our DFT code (PAW, 480 eV, dipole correction) relaxed up to 6 Å on each side of the interface, and the same atoms of each slab alone, for up to three pairs of endings. The values are those of the pair with the highest work of separation less the cost of its two cuts, which is the potential's less what the bare slabs gain in DFT. Band edges are those of the unstrained bulk crystals in HSE06, plus any spin–orbit shift from r²SCAN in VASP, lined up by the atoms' potentials in each slab's middle, and followed to the interface along any field there.", "check_against_measurements": {"summary": "The valence offsets were compared with published measurements on 103 pairs, whatever face was measured, and the conduction offsets on 40, many of them derived from measured gaps. They were 0.91 and 0.93 eV off (root mean square). Half of the valence offsets were within 0.38 eV, but 19 missed by over 1 eV, and the worst by 3.9 eV. Sorted afterwards, those with a face that is said to be made neutral by a partly filled plane, or with a warning of a field, did no better than predicting no change, and those with a gap of over 6 eV were about 1.2 eV off. The work and the dipole are unchecked. About a fifth of the library was added after this comparison: most of its magnets, ordered alloys and semimetals, every crystal of over 24 atoms, and those with Pr, Nd or a noble gas.", "properties": {"valence offset": {"bar": "missed, with a mean error in a change of 0.92 eV, against a bar of 0.35 and 1.76 for predicting no change", "least_change_taken_as_resolved": "0.95 eV"}, "conduction offset": {"bar": "missed, with a mean error in a change of 0.70 eV, against a bar of 0.35 and 1.42 for predicting no change", "least_change_taken_as_resolved": "0.95 eV"}}}, "warnings": ["Only those faces of SrNb₂O₆ that have small cells were tried, so it may have one of lower energy.", "Nothing tests how far the two crystals would react in time, or whether this interface could be grown. Other faces, endings or oxygen contents can give very different values."], "caution": "Some of these results are doubtful; see the notes after them.", "substrate": {"formula": "BeO", "space_group": "P6_3mc", "lattice_lengths_A": [2.689, 2.689, 4.366], "face": "(10-10)", "cells_in_the_ending": 1, "outer_planes_before_relaxing": "BeO, BeO at 0.8 Å, BeO at 2.3 Å", "on_the_relaxed_bare_face": "each element's outermost atom lies at a depth of 0.0 Å for O and 0.2 Å for Be", "hse06_gap_eV": 9.59, "r2scan_rvv10_gap_without_spin_orbit_coupling_eV": 8.51, "spin_orbit_coupling_included": false, "bare_ionisation_energy_eV": 8.48, "bare_electron_affinity_eV": -1.11}, "film": {"formula": "SrNb2O6", "space_group": "P2_1/c", "lattice_lengths_A": [7.688, 5.586, 11.003], "face": "(101)", "cells_in_the_ending": 1, "outer_planes_before_relaxing": "O, O₂ at 0.6 Å, Nb₂O₂ at 1.0 Å, SrO at 1.5 Å (the cut goes through a plane of O₂, and leaves it partly filled, with O)", "on_the_relaxed_bare_face": "each element's outermost atom lies at a depth of 0.0 Å for O, 1.4 Å for Nb and 1.5 Å for Sr", "note": "The lattice lengths are the unstrained crystal's, and the bare levels the strained film's.", "hse06_gap_eV": 4.51, "r2scan_rvv10_gap_without_spin_orbit_coupling_eV": 3.51, "spin_orbit_coupling_included": true, "bare_ionisation_energy_eV": 8.54, "bare_electron_affinity_eV": 4.03}, "fit": "1 cell of SrNb₂O₆(101) on 6 of BeO(10-10), with [010] along [1-210], in 70.4 Å² and 276 atoms; the film is strained by −2.7% and −3.7% in the plane and +3.1% along its normal", "values": {"valence_offset_eV": -0.26, "conduction_offset_eV": -5.34, "work_of_separation_J_per_m2": 0.8, "shortest_distance_across_A": 1.65, "interface_dipole_eV": -0.2, "alignment": "staggered (type II), with the lower conduction edge in SrNb₂O₆ and the higher valence edge in BeO"}, "standard_errors": {}, "definitions": {"valence_offset_eV": "The film's valence edge less the substrate's.", "conduction_offset_eV": "The film's conduction edge less the substrate's.", "work_of_separation_J_per_m2": "The energy to part the interface into two relaxed slabs, with the film still strained.", "shortest_distance_across_A": "The shortest distance between an atom of the substrate and one of the film.", "interface_dipole_eV": "How far joining raises the film's levels against the substrate's, from where a common vacuum level puts them."}, "search": ["the learned potential PET-MAD, with D3's dispersion, relaxed 32 placings, and has a work of separation of 0.85 J/m² for this one", "BeO ends, before relaxing and in one cell of its face, in BeO, BeO at 0.8 Å, BeO at 2.3 Å", "SrNb₂O₆ ends, before relaxing and in one cell of its face, in O, O₂ at 0.6 Å, Nb₂O₂ at 1.0 Å, SrO at 1.5 Å (the cut goes through a plane of O₂, and leaves it partly filled, with O)"], "other_endings": [], "bonding": "shortest distance across 1.65 Å (O–Be, the film's atom first); contacts within 1.17 times their covalent radii and 0.7 Å of both atoms' shortest: O–Be 4.3 per nm² at 1.65–1.69 Å, Nb–O 2.8 per nm² at 2.29–2.58 Å, Sr–O 2.8 per nm² at 2.58–2.90 Å, Nb–Be 1.4 per nm² at 2.91 Å, Sr–Be 1.4 per nm² at 3.08 Å", "structure": {"cell_A": [[5.377, 0.0, 0.0], [0.0, 13.099, 0.0], [0.0, 0.0, 50.4]], "symbols": "Be O Be O Be O Be O Be O Be O Be O Be O Be O Be O Be O Be O Be O Be O Be O Be O Be O Be O Be O Be O Be O Be O Be O Be O Be O Be O Be O Be O Be O Be O Be O Be O Be O Be O Be O Be O Be O Be O Be O Be O Be O Be O Be O Be O Be O Be O Be O Be O Be O Be O Be O Be O Be O Be O Be O Be O Be O Be O Be O Be O Be O Be O Be O Be O Be O Be O Be O Be O Be O Be O Be O Be O Be O Be O Be O Be O Be O Be O Be O Be O Be O Be O Be O Be O O O O O Nb O Nb Sr O O Sr Nb O Nb O O O O O O O O Nb O Nb Sr O O Sr Nb O Nb O O O O O O O O Nb O Nb Sr O O Sr Nb O Nb O O O O O O O O Nb O Nb Sr O O Sr Nb O Nb O O O O O O O O Nb O Nb Sr O O Sr Nb O Nb O O O O O O O O Nb O Nb Sr O O Sr Nb O Nb O O O O", "substrate_atoms": 168, "positions_from_the_learned_potential_A": [[2.69, 4.23, 7.77], [2.69, 2.74, 7.54], [1.34, 2.2, 8.18], [1.34, 0.54, 8.24], [1.34, 4.35, 9.87], [1.34, 2.72, 9.84], [2.69, 2.19, 10.59], [2.69, 0.54, 10.59], [2.69, 4.37, 12.15], [2.69, 2.72, 12.15], [1.34, 2.18, 12.93], [1.34, 0.53, 12.93], [1.34, 4.37, 14.48], [1.34, 2.72, 14.48], [2.69, 2.18, 15.25], [2.69, 0.53, 15.25], [2.69, 4.37, 16.81], [2.69, 2.72, 16.81], [1.34, 2.18, 17.58], [1.34, 0.53, 17.58], [1.36, 4.36, 19.14], [1.36, 2.72, 19.13], [5.38, 2.16, 19.85], [0.01, 0.53, 19.86], [2.65, 4.37, 21.59], [2.72, 2.75, 21.52], [1.36, 2.04, 21.84], [1.36, 0.58, 22.15], [2.69, 8.59, 7.77], [2.69, 7.11, 7.54], [1.34, 6.56, 8.18], [1.34, 4.9, 8.24], [1.34, 8.72, 9.87], [1.34, 7.09, 9.84], [2.69, 6.56, 10.59], [2.69, 4.9, 10.59], [2.69, 8.73, 12.15], [2.69, 7.08, 12.15], [1.34, 6.55, 12.93], [1.34, 4.9, 12.93], [1.34, 8.73, 14.48], [1.34, 7.08, 14.48], [2.69, 6.55, 15.25], [2.69, 4.9, 15.25], [2.69, 8.73, 16.81], [2.69, 7.08, 16.81], [1.34, 6.55, 17.58], [1.34, 4.9, 17.58], [1.35, 8.74, 19.13], [1.34, 7.08, 19.13], [0.02, 6.55, 19.89], [0.0, 4.92, 19.9], [2.68, 8.73, 21.53], [2.68, 7.06, 21.49], [1.36, 6.52, 22.32], [1.28, 4.9, 22.31], [2.69, 12.96, 7.77], [2.69, 11.48, 7.54], [1.34, 10.93, 8.18], [1.34, 9.27, 8.24], [1.34, 13.08, 9.87], [1.34, 11.45, 9.84], [2.69, 10.93, 10.59], [2.69, 9.27, 10.59], [2.69, 13.1, 12.15], [2.69, 11.45, 12.15], [1.34, 10.92, 12.93], [1.34, 9.27, 12.93], [1.34, 13.1, 14.48], [1.34, 11.45, 14.48], [2.69, 10.92, 15.25], [2.69, 9.27, 15.25], [2.69, 13.1, 16.81], [2.69, 11.45, 16.81], [1.34, 10.92, 17.58], [1.34, 9.27, 17.58], [1.35, 0.0, 19.14], [1.33, 11.44, 19.14], [5.34, 10.92, 19.89], [5.38, 9.27, 19.88], [2.72, 0.04, 21.52], [2.66, 11.45, 21.44], [1.3, 10.8, 21.87], [1.31, 9.32, 22.2], [5.38, 4.23, 7.77], [5.38, 2.74, 7.54], [4.03, 2.2, 8.18], [4.03, 0.54, 8.24], [4.03, 4.35, 9.87], [4.03, 2.72, 9.84], [5.38, 2.19, 10.59], [5.38, 0.54, 10.59], [5.38, 4.37, 12.15], [5.38, 2.72, 12.15], [4.03, 2.18, 12.93], [4.03, 0.53, 12.93], [4.03, 4.37, 14.48], [4.03, 2.72, 14.48], [5.38, 2.18, 15.25], [5.38, 0.53, 15.25], [5.38, 4.37, 16.81], [5.38, 2.72, 16.81], [4.03, 2.18, 17.58], [4.03, 0.53, 17.58], [4.03, 4.37, 19.15], [4.04, 2.73, 19.12], [2.73, 2.17, 19.88], [2.69, 0.55, 19.87], [0.03, 4.36, 21.44], [0.05, 2.74, 21.37], [4.14, 2.13, 22.23], [4.05, 0.6, 22.1], [5.38, 8.59, 7.77], [5.38, 7.11, 7.54], [4.03, 6.56, 8.18], [4.03, 4.9, 8.24], [4.03, 8.72, 9.87], [4.03, 7.09, 9.84], [5.38, 6.56, 10.59], [5.38, 4.9, 10.59], [5.38, 8.73, 12.15], [5.38, 7.08, 12.15], [4.03, 6.55, 12.93], [4.03, 4.9, 12.93], [4.03, 8.73, 14.48], [4.03, 7.08, 14.48], [5.38, 6.55, 15.25], [5.38, 4.9, 15.25], [5.38, 8.73, 16.81], [5.38, 7.08, 16.81], [4.03, 6.55, 17.58], [4.03, 4.9, 17.58], [4.02, 8.74, 19.14], [4.03, 7.08, 19.15], [2.67, 6.54, 19.9], [2.69, 4.9, 19.95], [5.38, 8.74, 21.45], [0.02, 7.08, 21.5], [4.04, 6.46, 21.95], [4.07, 4.94, 22.26], [5.38, 12.96, 7.77], [5.38, 11.48, 7.54], [4.03, 10.93, 8.18], [4.03, 9.27, 8.24], [4.03, 13.08, 9.87], [4.03, 11.45, 9.84], [5.38, 10.93, 10.59], [5.38, 9.27, 10.59], [5.38, 13.1, 12.15], [5.38, 11.45, 12.15], [4.03, 10.92, 12.93], [4.03, 9.27, 12.93], [4.03, 13.1, 14.48], [4.03, 11.45, 14.48], [5.38, 10.92, 15.25], [5.38, 9.27, 15.25], [5.38, 13.1, 16.81], [5.38, 11.45, 16.81], [4.03, 10.92, 17.58], [4.03, 9.27, 17.58], [4.04, 0.01, 19.14], [4.02, 11.45, 19.12], [2.69, 10.91, 19.88], [2.68, 9.26, 19.9], [5.37, 0.01, 21.54], [5.32, 11.44, 21.5], [3.94, 10.79, 22.25], [4.05, 9.19, 22.16], [5.1, 3.13, 42.86], [1.27, 9.86, 42.56], [2.74, 12.5, 42.05], [0.3, 5.92, 41.99], [4.62, 2.19, 41.47], [3.88, 8.02, 41.92], [2.31, 8.98, 41.41], [4.87, 11.35, 41.6], [0.23, 0.58, 41.45], [2.71, 2.06, 41.25], [1.82, 4.36, 41.02], [4.93, 6.87, 40.71], [1.24, 7.93, 40.36], [2.08, 0.25, 40.64], [3.1, 10.21, 40.3], [5.13, 3.28, 40.08], [3.54, 5.78, 39.99], [1.02, 11.85, 39.69], [3.41, 12.75, 39.43], [0.57, 5.67, 39.24], [4.49, 8.12, 38.85], [1.37, 1.37, 38.78], [2.37, 11.11, 38.49], [2.82, 3.69, 38.57], [4.59, 4.59, 38.46], [2.28, 7.07, 38.14], [1.47, 9.51, 38.02], [4.18, 10.71, 37.83], [5.04, 13.03, 37.65], [1.92, 2.48, 37.43], [0.16, 3.44, 37.31], [4.99, 9.06, 37.34], [4.05, 5.71, 37.08], [1.95, 12.09, 36.99], [3.34, 1.44, 36.67], [0.65, 7.51, 36.36], [3.6, 8.3, 36.26], [0.91, 1.27, 35.95], [2.3, 3.72, 35.63], [0.2, 10.1, 35.54], [4.63, 6.72, 35.29], [4.1, 12.39, 35.28], [2.33, 0.22, 35.22], [4.63, 2.78, 34.95], [0.1, 5.11, 34.76], [2.79, 6.3, 34.63], [1.94, 8.64, 34.44], [5.02, 11.2, 34.16], [1.41, 12.12, 34.1], [1.95, 4.69, 34.1], [2.89, 1.32, 33.85], [4.99, 7.69, 33.75], [3.6, 10.14, 33.44], [0.91, 3.12, 33.12], [3.34, 3.9, 33.03], [0.65, 9.97, 32.71], [4.64, 12.42, 32.39], [1.36, 5.7, 32.3], [2.3, 2.33, 32.06], [2.84, 8.0, 32.04], [4.6, 8.92, 31.99], [2.31, 11.48, 31.71], [1.46, 0.72, 31.52], [4.15, 1.91, 31.39], [5.0, 4.25, 31.2], [1.91, 6.8, 30.92], [0.15, 7.73, 30.86], [5.0, 0.3, 30.85], [4.05, 10.02, 30.61], [1.95, 3.3, 30.51], [3.34, 5.75, 30.19], [0.65, 11.82, 29.88], [3.6, 12.61, 29.79], [0.91, 5.58, 29.48], [2.26, 7.91, 29.02], [0.09, 1.41, 29.08], [4.66, 10.98, 28.82], [4.11, 3.71, 28.83], [2.32, 4.54, 28.74], [4.62, 7.03, 28.39], [0.1, 9.39, 28.22], [2.83, 10.44, 28.29], [1.93, 0.11, 28.2], [5.0, 2.53, 27.66], [1.44, 3.3, 27.61], [1.95, 8.96, 27.52], [2.79, 5.63, 27.32], [5.28, 12.01, 27.35], [3.61, 1.41, 26.99], [0.83, 7.4, 26.51], [3.27, 8.12, 26.35], [0.57, 1.32, 26.2], [4.46, 3.88, 26.03], [1.41, 9.98, 25.73], [2.18, 6.53, 25.49], [3.06, 11.95, 26.44], [4.62, 13.09, 25.73], [2.39, 2.5, 25.15], [1.38, 4.76, 25.06], [3.99, 6.2, 24.59], [4.98, 8.73, 24.5], [2.17, 11.51, 24.9], [0.44, 12.25, 24.49], [4.97, 4.54, 24.35], [3.22, 0.32, 24.57], [1.47, 7.1, 23.87], [3.49, 10.84, 23.84], [4.47, 2.86, 23.71]], "relaxed_positions_A": [[2.69, 4.23, 7.77], [2.69, 2.74, 7.54], [1.34, 2.2, 8.18], [1.34, 0.54, 8.24], [1.34, 4.35, 9.87], [1.34, 2.72, 9.84], [2.69, 2.19, 10.59], [2.69, 0.54, 10.59], [2.69, 4.37, 12.15], [2.69, 2.72, 12.15], [1.34, 2.18, 12.93], [1.34, 0.53, 12.93], [1.34, 4.37, 14.48], [1.34, 2.72, 14.48], [2.69, 2.18, 15.25], [2.69, 0.53, 15.25], [2.69, 4.37, 16.81], [2.69, 2.72, 16.81], [1.34, 2.18, 17.58], [1.34, 0.53, 17.58], [1.35, 4.36, 19.15], [1.36, 2.72, 19.13], [5.37, 2.15, 19.85], [0.01, 0.53, 19.87], [2.65, 4.37, 21.6], [2.71, 2.75, 21.54], [1.36, 2.04, 21.86], [1.36, 0.58, 22.16], [2.69, 8.59, 7.77], [2.69, 7.11, 7.54], [1.34, 6.56, 8.18], [1.34, 4.9, 8.24], [1.34, 8.72, 9.87], [1.34, 7.09, 9.84], [2.69, 6.56, 10.59], [2.69, 4.9, 10.59], [2.69, 8.73, 12.15], [2.69, 7.08, 12.15], [1.34, 6.55, 12.93], [1.34, 4.9, 12.93], [1.34, 8.73, 14.48], [1.34, 7.08, 14.48], [2.69, 6.55, 15.25], [2.69, 4.9, 15.25], [2.69, 8.73, 16.81], [2.69, 7.08, 16.81], [1.34, 6.55, 17.58], [1.34, 4.9, 17.58], [1.34, 8.74, 19.14], [1.34, 7.08, 19.14], [0.01, 6.55, 19.9], [0.0, 4.92, 19.91], [2.67, 8.72, 21.54], [2.67, 7.05, 21.5], [1.36, 6.52, 22.34], [1.26, 4.89, 22.35], [2.69, 12.96, 7.77], [2.69, 11.48, 7.54], [1.34, 10.93, 8.18], [1.34, 9.27, 8.24], [1.34, 13.08, 9.87], [1.34, 11.45, 9.84], [2.69, 10.93, 10.59], [2.69, 9.27, 10.59], [2.69, 13.1, 12.15], [2.69, 11.45, 12.15], [1.34, 10.92, 12.93], [1.34, 9.27, 12.93], [1.34, 13.1, 14.48], [1.34, 11.45, 14.48], [2.69, 10.92, 15.25], [2.69, 9.27, 15.25], [2.69, 13.1, 16.81], [2.69, 11.45, 16.81], [1.34, 10.92, 17.58], [1.34, 9.27, 17.58], [1.35, 0.0, 19.14], [1.33, 11.44, 19.14], [5.34, 10.92, 19.9], [5.37, 9.26, 19.89], [2.72, 0.04, 21.53], [2.65, 11.44, 21.46], [1.3, 10.79, 21.88], [1.31, 9.31, 22.22], [5.38, 4.23, 7.77], [5.38, 2.74, 7.54], [4.03, 2.2, 8.18], [4.03, 0.54, 8.24], [4.03, 4.35, 9.87], [4.03, 2.72, 9.84], [5.38, 2.19, 10.59], [5.38, 0.54, 10.59], [5.38, 4.37, 12.15], [5.38, 2.72, 12.15], [4.03, 2.18, 12.93], [4.03, 0.53, 12.93], [4.03, 4.37, 14.48], [4.03, 2.72, 14.48], [5.38, 2.18, 15.25], [5.38, 0.53, 15.25], [5.38, 4.37, 16.81], [5.38, 2.72, 16.81], [4.03, 2.18, 17.58], [4.03, 0.53, 17.58], [4.02, 4.37, 19.15], [4.04, 2.73, 19.13], [2.72, 2.17, 19.89], [2.69, 0.55, 19.88], [0.02, 4.36, 21.45], [0.04, 2.74, 21.37], [4.15, 2.13, 22.24], [4.06, 0.6, 22.12], [5.38, 8.59, 7.77], [5.38, 7.11, 7.54], [4.03, 6.56, 8.18], [4.03, 4.9, 8.24], [4.03, 8.72, 9.87], [4.03, 7.09, 9.84], [5.38, 6.56, 10.59], [5.38, 4.9, 10.59], [5.38, 8.73, 12.15], [5.38, 7.08, 12.15], [4.03, 6.55, 12.93], [4.03, 4.9, 12.93], [4.03, 8.73, 14.48], [4.03, 7.08, 14.48], [5.38, 6.55, 15.25], [5.38, 4.9, 15.25], [5.38, 8.73, 16.81], [5.38, 7.08, 16.81], [4.03, 6.55, 17.58], [4.03, 4.9, 17.58], [4.02, 8.74, 19.14], [4.03, 7.07, 19.16], [2.67, 6.54, 19.91], [2.68, 4.9, 19.97], [5.37, 8.74, 21.46], [0.01, 7.07, 21.52], [4.03, 6.46, 22.0], [4.06, 4.94, 22.28], [5.38, 12.96, 7.77], [5.38, 11.48, 7.54], [4.03, 10.93, 8.18], [4.03, 9.27, 8.24], [4.03, 13.08, 9.87], [4.03, 11.45, 9.84], [5.38, 10.93, 10.59], [5.38, 9.27, 10.59], [5.38, 13.1, 12.15], [5.38, 11.45, 12.15], [4.03, 10.92, 12.93], [4.03, 9.27, 12.93], [4.03, 13.1, 14.48], [4.03, 11.45, 14.48], [5.38, 10.92, 15.25], [5.38, 9.27, 15.25], [5.38, 13.1, 16.81], [5.38, 11.45, 16.81], [4.03, 10.92, 17.58], [4.03, 9.27, 17.58], [4.04, 0.01, 19.14], [4.02, 11.45, 19.13], [2.69, 10.91, 19.89], [2.68, 9.26, 19.91], [5.37, 0.01, 21.55], [5.32, 11.43, 21.51], [3.94, 10.79, 22.26], [4.04, 9.19, 22.17], [5.13, 3.16, 42.86], [1.3, 9.89, 42.56], [2.77, 12.53, 42.05], [0.33, 5.95, 41.99], [4.65, 2.22, 41.47], [3.91, 8.06, 41.92], [2.34, 9.01, 41.41], [4.9, 11.38, 41.59], [0.26, 0.61, 41.45], [2.74, 2.09, 41.25], [1.85, 4.39, 41.01], [4.96, 6.9, 40.71], [1.27, 7.96, 40.35], [2.11, 0.28, 40.64], [3.13, 10.24, 40.29], [5.16, 3.31, 40.08], [3.57, 5.81, 39.99], [1.04, 11.88, 39.69], [3.44, 12.78, 39.43], [0.6, 5.7, 39.24], [4.52, 8.15, 38.85], [1.4, 1.4, 38.78], [2.4, 11.14, 38.49], [2.85, 3.72, 38.57], [4.62, 4.62, 38.46], [2.3, 7.1, 38.14], [1.5, 9.55, 38.02], [4.21, 10.75, 37.83], [5.07, 13.06, 37.65], [1.94, 2.51, 37.43], [0.19, 3.47, 37.31], [5.01, 9.09, 37.34], [4.08, 5.74, 37.08], [1.98, 12.12, 36.99], [3.36, 1.47, 36.67], [0.67, 7.54, 36.36], [3.63, 8.33, 36.26], [0.94, 1.3, 35.95], [2.33, 3.75, 35.63], [0.23, 10.13, 35.54], [4.66, 6.75, 35.29], [4.13, 12.42, 35.28], [2.36, 0.25, 35.22], [4.66, 2.81, 34.95], [0.13, 5.14, 34.76], [2.81, 6.34, 34.63], [1.97, 8.67, 34.43], [5.05, 11.23, 34.16], [1.44, 12.15, 34.1], [1.97, 4.72, 34.1], [2.92, 1.35, 33.85], [5.02, 7.72, 33.75], [3.63, 10.18, 33.43], [0.94, 3.15, 33.12], [3.36, 3.94, 33.03], [0.68, 10.0, 32.71], [4.66, 12.45, 32.39], [1.38, 5.74, 32.3], [2.33, 2.36, 32.05], [2.86, 8.03, 32.04], [4.63, 8.95, 31.99], [2.34, 11.51, 31.71], [1.49, 0.75, 31.52], [4.18, 1.94, 31.39], [5.02, 4.28, 31.19], [1.94, 6.83, 30.92], [0.18, 7.76, 30.86], [5.02, 0.33, 30.85], [4.08, 10.05, 30.61], [1.98, 3.33, 30.51], [3.36, 5.78, 30.19], [0.67, 11.85, 29.88], [3.63, 12.64, 29.79], [0.94, 5.61, 29.47], [2.28, 7.95, 29.04], [0.11, 1.44, 29.08], [4.68, 11.0, 28.82], [4.14, 3.74, 28.82], [2.35, 4.56, 28.74], [4.65, 7.06, 28.39], [0.12, 9.42, 28.23], [2.86, 10.47, 28.29], [1.95, 0.14, 28.21], [5.03, 2.56, 27.64], [1.48, 3.31, 27.63], [1.98, 8.99, 27.51], [2.82, 5.65, 27.31], [5.32, 12.03, 27.34], [3.63, 1.44, 26.98], [0.88, 7.43, 26.51], [3.31, 8.14, 26.36], [0.61, 1.33, 26.22], [4.51, 3.9, 26.02], [1.44, 10.02, 25.76], [2.22, 6.54, 25.5], [3.08, 11.98, 26.46], [4.65, 13.11, 25.75], [2.41, 2.52, 25.15], [1.43, 4.77, 25.09], [4.03, 6.22, 24.59], [5.01, 8.76, 24.52], [2.2, 11.54, 24.9], [0.48, 12.29, 24.5], [5.02, 4.56, 24.33], [3.24, 0.32, 24.58], [1.47, 7.09, 23.89], [3.55, 10.86, 23.87], [4.54, 2.86, 23.71]], "largest_force_eV_per_A": 0.073}, "notes_on_the_results": {"warnings": ["The slab of SrNb₂O₆ carries a field, by which its levels are put 0.12 eV higher at the interface than in its middle. The values are less sure for that.", "In the slab of SrNb₂O₆, the elements' potentials have shifted from the bulk's by amounts that differ by 0.47 eV, and their mean places its edges.", "SrNb₂O₆'s bare levels, and so the dipole, are those of its partly filled plane, and may be far from a real surface's. So may the line-up, where the crystals hardly bond.", "The joined cell has rearranged, moving an atom of O in SrNb₂O₆ by 1.4 Å, and another search could end elsewhere.", "Alone, the slab of SrNb₂O₆ has rearranged, moving an atom of O by 1.7 Å. Its bare levels are that slab's, and the work is measured against it."]}, "run_times": ["structure search with the learned potential PET-MAD and D3 (276 atoms): 1,054 s on 16 vCPUs (AMD EPYC).", "r²SCAN+rVV10 potentials and edges of a bulk crystal in our DFT code, 2 runs (4 to 36 atoms): 3 to 17 s each on 16 vCPUs (AMD EPYC).", "HSE06 band edges of a bulk crystal in our DFT code (4 atoms): 4 s on 16 vCPUs (AMD EPYC).", "HSE06 band edges of a bulk crystal in our DFT code (36 atoms): 12 s on 60 vCPUs (AMD EPYC).", "r²SCAN+rVV10 relaxation of a slab in our DFT code, 3 runs (108 to 276 atoms): 77 to 911 s each on 16 vCPUs (AMD EPYC).", "r²SCAN+rVV10 single point of a slab in our DFT code, 3 runs (108 to 276 atoms): 55 to 252 s each on 16 vCPUs (AMD EPYC, Intel Xeon)."]}